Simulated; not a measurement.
{"series": "Local modes of N_P–O_P in zinc-blende InP, by charge", "what_changes": "the charge", "about": "These values are gathered from the members' own records, and the series may have further members that aren't given here. A pair of members is compared in the methods that have both. The methods disagree on it if two put it in opposite orders, each by more than any stated margin, and it's otherwise too close to tell if one is within that margin. Signs are counted likewise. A percentage is null where the mean size is within the margin. Agreement between methods doesn't show that they're right.", "quantities": [{"quantity": "the harmonic wavenumber of the highest local vibrational mode of the defect's light atoms and their neighbours, in cm⁻¹", "methods_and_checks": ["Plane-wave PAW DFT in VASP, by finite displacements, in cells of 64 to 224 sites. Each method relaxes the defect itself, on one fixed lattice. A mode counts as local only outside the host's phonon bands, so a defect with none may still vibrate faster than one whose mode lies in a gap between them. Another method's value is for the mode that is highest in r²SCAN, though it may not be that method's own highest. It's r²SCAN's value times their ratio, which may be from a smaller cell or fewer k-points. A small v is a vacancy. For modes of heavier atoms, r²SCAN passed a check against 45 measured lines in semiconductors, with none in an oxide. It found no mode for one. Its harmonic values of the rest were 2.0% off on average and 9% at worst, and its changes between defects in one host were 8% off, with the right sign in 269 of the 270 that were over 3%. HSE06 was about 2% off, and PBEsol and RPBE 3 to 4% too low."], "members": [{"member": "-1", "note": "In r²SCAN it lies 41% above the host's phonon bands. The light atom with the largest share is N (94%), which is nearest to In at 2.20 Å and In at 2.22 Å.", "r²SCAN": 482.0, "HSE06": 496.0, "RPBE": 456.0}, {"member": "0", "note": "In r²SCAN it lies 31% above the host's phonon bands. The light atom with the largest share is N (94%), which is nearest to In at 2.24 Å and In at 2.24 Å.", "r²SCAN": 448.0, "HSE06": 453.0}, {"member": "+1", "note": "In r²SCAN it lies 43% above the host's phonon bands. The light atom with the largest share is N (94%), which is nearest to In at 2.17 Å and In at 2.28 Å. Its form may be metastable in r²SCAN.", "r²SCAN": 488.0, "HSE06": 505.0, "PBEsol": 477.0, "RPBE": 474.0}], "agreement": {"margin": 10.0, "all methods": {"on_each_member's_sign": {"agree": 3, "disagree": 0}, "on_each_pair's_order": {"agree": 2, "disagree": 0, "too_close_to_tell": 1}}, "HSE06 against r²SCAN": {"on_each_member's_sign": {"agree": 3, "disagree": 0}, "on_each_pair's_order": {"agree": 2, "disagree": 0, "too_close_to_tell": 1}, "mean_difference": 12.0, "mean_absolute_difference_as_percent_of_the_mean_size": 2.5, "mean_absolute_difference_in_changes_between_members_as_percent_of_their_mean_size": 30.0}, "RPBE against r²SCAN": {"on_each_member's_sign": {"agree": 2, "disagree": 0}, "on_each_pair's_order": {"agree": 0, "disagree": 0, "too_close_to_tell": 1}, "mean_difference": -20.0, "mean_absolute_difference_as_percent_of_the_mean_size": 4.1, "mean_absolute_difference_in_changes_between_members_as_percent_of_their_mean_size": null}}}]}